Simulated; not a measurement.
{"series": "Wet etching by F⁻, with 3 further water molecules: M(OH)–M′ in a ten-atom cage, as on a (111) face", "what_changes": "the elements", "about": "These values are gathered from the members' own records, and the series may have further members that aren't given here. A pair of members is compared in the methods that have both. The methods disagree on it if two put it in opposite orders, each by more than any stated margin, and it's otherwise too close to tell if one is within that margin. Signs are counted likewise. A percentage is null where the mean size is within the margin. Agreement between methods doesn't show that they're right.", "quantities": [{"quantity": "the free-energy barrier at 25 °C, in kJ/mol, as the largest rise from the separate reactants, their complex or an intermediate", "methods_and_checks": ["Each cluster is a free molecule, whose name gives the bond that breaks after a dash, or as atoms 1 and 2 of its SMILES, and one step's rate isn't a film's etch rate. The functionals' values are def2-TZVPD single points by PySCF 2.15.1, in SMD water unless another continuum is named, on B3LYP-D4's structures, which a learned potential proposed, and with B3LYP-D4's vibrations. Any CCSD(T) is Psi4 1.11's DLPNO, with MP2's correction to the basis limit and ωB97M-V's solvation. The separate reactants are the cluster alone, and the etchant with its waters, each at 1 mol/L but for water, which is pure. Every method's barrier is along the path whose top is the lowest found by ωB97M-V, though it may start from a minimum beside that path, and every method's highest free energy is on that same path, which needn't be the lowest by the other methods. These calculations missed their check against measurements. ωB97M-V's barriers are 13 kJ/mol (17%) off on average for molecules in water, and order 49 of 53 clearly different pairs rightly, but its differences are about as far off as the measured ones are large. Against films' etch rates it's 27 kJ/mol (30%) off for Si, Ge and their compounds, and 44 (54%) too low for metals' oxides. It orders only 24 of 35 clear pairs of films rightly, and wrongly makes nitride faster than silica in dilute HF, and Ge slower than Si in H₂O₂."], "members": [{"member": "Si(OH)–Si at a corner of a ten-atom cage cut from silicon and capped with H, as on a (111) face", "note": "Associative.", "ωB97M-V": 64.1, "PBE0-D3(BJ)": 70.0, "r²SCAN-D4": 58.1, "LC-ωPBE-D3(BJ)": 90.7, "ωB97M-V in C-PCM": 57.5}, {"member": "Si(OH)–Ge at a corner of a ten-atom cage cut from silicon and capped with H, as on a (111) face, with Si elsewhere", "note": "Associative.", "ωB97M-V": 55.6, "PBE0-D3(BJ)": 60.0, "r²SCAN-D4": 41.0, "LC-ωPBE-D3(BJ)": 80.0, "ωB97M-V in C-PCM": 46.2}, {"member": "Ge(OH)–Si at a corner of a ten-atom cage cut from silicon and capped with H, as on a (111) face, with Si elsewhere", "note": "Direct.", "ωB97M-V": 148.3, "PBE0-D3(BJ)": 146.6, "r²SCAN-D4": 130.1, "LC-ωPBE-D3(BJ)": 167.5, "ωB97M-V in C-PCM": 145.4}, {"member": "Ge(OH)–Ge at a corner of a ten-atom cage cut from germanium and capped with H, as on a (111) face", "note": "Direct.", "ωB97M-V": 141.9, "PBE0-D3(BJ)": 140.4, "r²SCAN-D4": 121.7, "LC-ωPBE-D3(BJ)": 158.5, "ωB97M-V in C-PCM": 132.4}], "agreement": {"margin": 4.0, "all methods": {"on_each_member's_sign": {"agree": 4, "disagree": 0}, "on_each_pair's_order": {"agree": 6, "disagree": 0}}, "PBE0-D3(BJ) against ωB97M-V": {"on_each_member's_sign": {"agree": 4, "disagree": 0}, "on_each_pair's_order": {"agree": 6, "disagree": 0}, "mean_difference": 1.77, "mean_absolute_difference_as_percent_of_the_mean_size": 3.3, "mean_absolute_difference_in_changes_between_members_as_percent_of_their_mean_size": 8.1}, "r²SCAN-D4 against ωB97M-V": {"on_each_member's_sign": {"agree": 4, "disagree": 0}, "on_each_pair's_order": {"agree": 6, "disagree": 0}, "mean_difference": -14.8, "mean_absolute_difference_as_percent_of_the_mean_size": 14.4, "mean_absolute_difference_in_changes_between_members_as_percent_of_their_mean_size": 13.0}, "LC-ωPBE-D3(BJ) against ωB97M-V": {"on_each_member's_sign": {"agree": 4, "disagree": 0}, "on_each_pair's_order": {"agree": 6, "disagree": 0}, "mean_difference": 21.7, "mean_absolute_difference_as_percent_of_the_mean_size": 21.2, "mean_absolute_difference_in_changes_between_members_as_percent_of_their_mean_size": 9.9}, "ωB97M-V in C-PCM against ωB97M-V": {"on_each_member's_sign": {"agree": 4, "disagree": 0}, "on_each_pair's_order": {"agree": 6, "disagree": 0}, "mean_difference": -7.1, "mean_absolute_difference_as_percent_of_the_mean_size": 6.9, "mean_absolute_difference_in_changes_between_members_as_percent_of_their_mean_size": 6.4}}}, {"quantity": "the path's highest free energy above the separate reactants at 25 °C, in kJ/mol", "methods_and_checks": ["Each cluster is a free molecule, whose name gives the bond that breaks after a dash, or as atoms 1 and 2 of its SMILES, and one step's rate isn't a film's etch rate. The functionals' values are def2-TZVPD single points by PySCF 2.15.1, in SMD water unless another continuum is named, on B3LYP-D4's structures, which a learned potential proposed, and with B3LYP-D4's vibrations. Any CCSD(T) is Psi4 1.11's DLPNO, with MP2's correction to the basis limit and ωB97M-V's solvation. The separate reactants are the cluster alone, and the etchant with its waters, each at 1 mol/L but for water, which is pure. Every method's barrier is along the path whose top is the lowest found by ωB97M-V, though it may start from a minimum beside that path, and every method's highest free energy is on that same path, which needn't be the lowest by the other methods. These calculations missed their check against measurements. ωB97M-V's barriers are 13 kJ/mol (17%) off on average for molecules in water, and order 49 of 53 clearly different pairs rightly, but its differences are about as far off as the measured ones are large. Against films' etch rates it's 27 kJ/mol (30%) off for Si, Ge and their compounds, and 44 (54%) too low for metals' oxides. It orders only 24 of 35 clear pairs of films rightly, and wrongly makes nitride faster than silica in dilute HF, and Ge slower than Si in H₂O₂."], "members": [{"member": "Si(OH)–Si at a corner of a ten-atom cage cut from silicon and capped with H, as on a (111) face", "ωB97M-V": 64.1, "PBE0-D3(BJ)": 70.0, "r²SCAN-D4": 58.1, "LC-ωPBE-D3(BJ)": 90.7, "ωB97M-V in C-PCM": 57.5}, {"member": "Si(OH)–Ge at a corner of a ten-atom cage cut from silicon and capped with H, as on a (111) face, with Si elsewhere", "ωB97M-V": 55.6, "PBE0-D3(BJ)": 60.0, "r²SCAN-D4": 41.0, "LC-ωPBE-D3(BJ)": 80.0, "ωB97M-V in C-PCM": 46.2}, {"member": "Ge(OH)–Si at a corner of a ten-atom cage cut from silicon and capped with H, as on a (111) face, with Si elsewhere", "ωB97M-V": 148.3, "PBE0-D3(BJ)": 146.6, "r²SCAN-D4": 130.1, "LC-ωPBE-D3(BJ)": 167.5, "ωB97M-V in C-PCM": 145.4}, {"member": "Ge(OH)–Ge at a corner of a ten-atom cage cut from germanium and capped with H, as on a (111) face", "ωB97M-V": 141.9, "PBE0-D3(BJ)": 140.4, "r²SCAN-D4": 121.7, "LC-ωPBE-D3(BJ)": 158.5, "ωB97M-V in C-PCM": 132.4}], "agreement": {"margin": 4.0, "all methods": {"on_each_member's_sign": {"agree": 4, "disagree": 0}, "on_each_pair's_order": {"agree": 6, "disagree": 0}}, "PBE0-D3(BJ) against ωB97M-V": {"on_each_member's_sign": {"agree": 4, "disagree": 0}, "on_each_pair's_order": {"agree": 6, "disagree": 0}, "mean_difference": 1.77, "mean_absolute_difference_as_percent_of_the_mean_size": 3.3, "mean_absolute_difference_in_changes_between_members_as_percent_of_their_mean_size": 8.1}, "r²SCAN-D4 against ωB97M-V": {"on_each_member's_sign": {"agree": 4, "disagree": 0}, "on_each_pair's_order": {"agree": 6, "disagree": 0}, "mean_difference": -14.8, "mean_absolute_difference_as_percent_of_the_mean_size": 14.4, "mean_absolute_difference_in_changes_between_members_as_percent_of_their_mean_size": 13.0}, "LC-ωPBE-D3(BJ) against ωB97M-V": {"on_each_member's_sign": {"agree": 4, "disagree": 0}, "on_each_pair's_order": {"agree": 6, "disagree": 0}, "mean_difference": 21.7, "mean_absolute_difference_as_percent_of_the_mean_size": 21.2, "mean_absolute_difference_in_changes_between_members_as_percent_of_their_mean_size": 9.9}, "ωB97M-V in C-PCM against ωB97M-V": {"on_each_member's_sign": {"agree": 4, "disagree": 0}, "on_each_pair's_order": {"agree": 6, "disagree": 0}, "mean_difference": -7.1, "mean_absolute_difference_as_percent_of_the_mean_size": 6.9, "mean_absolute_difference_in_changes_between_members_as_percent_of_their_mean_size": 6.4}}}]}